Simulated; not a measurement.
{"subject": "Diffusion of B as an interstitial, or on a site beside an interstitial Si atom, at charge +1, along the Σ3 (111)[1-10] symmetric tilt boundary of Si (diamond)", "series": ["Interstitials diffusing along the Σ3 (111)[1-10] symmetric tilt boundary of Si (diamond), in which the moving element or its charge changes", "Diffusion of B as an interstitial, or on a site beside an interstitial Si atom, at charge +1, along grain boundaries of Si (diamond), in which the boundary changes"], "method": "Plane-wave PAW r²SCAN, at a cutoff of 300 eV, with no spin–orbit coupling, zero-point energy, tunnelling or entropy. The periodic cell has 180 sites and one defect, 11.5 Å from its images. Its size is fixed, as are the atoms at its second boundary, 15.7 Å away. The perfect crystal's cell has 216 sites, and meshes that are about as dense. A learned potential proposed the defect's forms and the hops between them, some of several atoms at once, within about 4.5 Å of the boundary. An optimiser of ours then relaxed on r²SCAN's forces the forms that might be lowest, and the forms and saddles of the lowest routes, aiming at 0.03 eV/Å, on 4 k-points and with a Gaussian smearing of 0.01 eV. Those runs had no spin. Hops in which atoms pass from site to site in a ring round the cell were left out. Each relaxed hop was traced from end to end, in steps that move no atom by more than about 0.7 Å, so a short one may have no points but its ends and its top. No frequencies were calculated. Each energy is a single point on 4 k-points, with a search for lower electronic states, extrapolated from a smearing of 0.01 eV. In the hybrids that search is the program's lighter one. The other methods are such single points on r²SCAN's deciding structures, on 4 k-points, scaled to their own volume of Si: HSE06 (300 eV, lengths × 0.999), DD-PBE0 (300 eV, lengths × 1.0024) and PBEsol (300 eV, lengths × 0.9978). Lengths, charges and moments are r²SCAN's. DD-PBE0 is a dielectric-dependent hybrid, whose share of exact exchange, 0.085, is one over r²SCAN's electronic permittivity of the host. The cell's charge is fixed, on a uniform background, with no correction for its images. Levels are means over the k-points, counted from the perfect crystal's valence edge. One with little share near the defect is the host's. The cell's charge bends the bands, and so shifts them by tenths of an eV or more. A route is a chain of hops that carries B on without end, at least partly along the named direction, and its migration barrier is its highest point over that defect's lowest form. A guest and its vacancy or extra atom travel together, within about half the cell's width, so routes on which they part are left out. Each migration barrier counts from the lowest state in its own cell, so where the boundary binds the mover it can have a higher one than the crystal and still carry more.", "known_errors": "In random cases with a gap, a second search, twice as hard and on another potential, changed the easiest direction's value by 0.14 eV on average (10% of the mean value), and by over 0.1 eV in 2 of 12, and the other direction's by 0.05 eV on average (3% of the mean value), and by over 0.1 eV in 1 of 10. In tests, mostly of metals' grain boundaries, a new search in a cell of about twice the area changed the easiest direction's value by 0.15 eV on average (8% of the mean value), and by over 0.1 eV in 7 of 12, and the other direction's by 0.13 eV on average (6% of the mean value), and by over 0.1 eV in 3 of 11. One ordered boundary or interface at 0 K isn't a real one, which is more disordered and has many routes.", "lab_check": "Too few measurements could be compared to pass or fail our migration barriers in semiconductors. The mean error of r²SCAN was 1.39 eV for 5 activation energies of guests in polycrystalline Si, two of them of one guest (51% of their size, with 4 of ours too low). A dopant's measured one includes the cost of forming the defect that carries it, which a migration barrier doesn't. Counted instead from the dopant on its site, as we did only afterwards, As's two values are 30 and 33% too low.", "clean_boundary": {"method": "r²SCAN", "crystal": "diamond", "sigma": 3, "disorientation_deg": 60.0, "energy_J_m2": 0.018, "excess_volume_A": 0.02, "roomiest_hole_radius_A": 2.52, "roomiest_hole_radius_in_the_bulk_A": 2.36, "repeat_in_coincidence_cells": 1, "found_by": "A search of 1,403 trials on interatomic potentials, ranked by the learned PET-MAD, varied the grains' slide, the boundary's number of atoms and its repeat, at the crystal's composition. r²SCAN relaxed the lowest candidates, and this is the lowest of those that ended soundly, or the simplest that ties with it."}, "gap_of_the_perfect_crystal_eV": {"r²SCAN": 0.77, "HSE06": 1.13, "DD-PBE0": 0.99, "PBEsol": 0.47}, "doubts": ["Some of these results are doubtful; see the notes after them."], "in_the_perfect_crystal": [{"defect": "B as an interstitial, or on a site beside an interstitial Si atom", "searched": {"PET-MAD": {"starts": 104, "forms": 11, "paths": 162}, "r²SCAN": {"forms": 10, "paths": 4, "further_tops_looked_at": 15}}, "forms": [{"form": "A", "B": {"neighbours_A": {"Si": [2.02, 2.1, 2.25, 2.25, 2.25]}, "next_atom_beyond_those_A": 3.75, "Voronoi_volume_A3": 14.6, "from_the_nearest_Si_site_A": 0.05, "Bader_charge_e": -1.56}, "Si_atom_farthest_off_a_site": {"neighbours_A": {"B": [2.02]}, "next_atom_beyond_those_A": 2.51, "Voronoi_volume_A3": 14.7, "from_the_nearest_Si_site_A": 1.97}, "B_to_that_A": 2.02, "host_atoms_well_off_their_sites": 1, "levels": {"r²SCAN": {"highest_filled": {"eV": -0.17, "share_near_the_defect": 0.03}, "lowest_empty": {"eV": 0.86, "share_near_the_defect": 0.22}}, "HSE06": {"highest_filled": {"eV": -0.17, "share_near_the_defect": 0.04}, "lowest_empty": {"eV": 1.21, "share_near_the_defect": 0.22}}}, "over_the_lowest_form_eV": {"r²SCAN": 0.0}}, {"form": "B", "B": {"neighbours_A": {"Si": [1.86, 1.86]}, "next_atom_beyond_those_A": 3.12, "Voronoi_volume_A3": 21.3, "from_the_nearest_Si_site_A": 1.17, "Bader_charge_e": -1.3}, "levels": {"r²SCAN": {"highest_filled": {"eV": -0.17, "share_near_the_defect": 0.03}, "lowest_empty": {"eV": 0.77, "share_near_the_defect": 0.38}}}, "over_the_lowest_form_eV": {"r²SCAN": 0.65}}], "main_hops": [{"hop": 1, "between_forms": ["one that isn't listed", "A"], "atoms_that_move_A": [["Si", 1.64], ["B", 1.04]], "B_at_the_top": {"neighbours_A": {"Si": [1.9, 1.95, 2.08]}, "next_atom_beyond_those_A": 3.05, "Voronoi_volume_A3": 18.2, "Bader_charge_e": -1.8}, "levels": {"r²SCAN": {"highest_filled": {"eV": -0.17, "share_near_the_defect": 0.06}, "lowest_empty": {"eV": 0.41, "share_near_the_defect": 0.51}}}, "top_over_the_lowest_form_eV": {"r²SCAN": 0.67}}, {"hop": 2, "between_forms": ["B", "A"], "atoms_that_move_A": [["Si", 1.29], ["B", 1.13], ["Si", 0.89]], "B_at_the_top": {"neighbours_A": {"Si": [1.86, 1.93]}, "next_atom_beyond_those_A": 2.82, "Voronoi_volume_A3": 20.2, "Bader_charge_e": -1.34}, "levels": {"r²SCAN": {"highest_filled": {"eV": -0.17, "share_near_the_defect": 0.06}, "lowest_empty": {"eV": 0.83, "share_near_the_defect": 0.32}}, "HSE06": {"highest_filled": {"eV": -0.17, "share_near_the_defect": 0.06}, "lowest_empty": {"eV": 1.2, "share_near_the_defect": 0.3}}}, "top_over_its_two_ends_eV": {"r²SCAN": [0.09, 0.74]}, "top_over_the_lowest_form_eV": {"r²SCAN": 0.74}}], "lowest_route_in_any_direction": {"hops_in_a_repeat": 8, "repeat_A": 3.85, "highest_hop": 2, "migration_barrier_eV": {"r²SCAN": 0.74, "HSE06": 0.76, "DD-PBE0": 0.82, "PBEsol": 1.13}}}], "at_the_boundary": [{"defect": "B as an interstitial, or on a site beside an interstitial Si atom", "searched": {"PET-MAD": {"starts": 116, "forms": 33, "paths": 289}, "r²SCAN": {"forms": 19, "paths": 6, "further_tops_looked_at": 49}}, "forms": [{"form": "A", "B": {"height_A": 1.22, "neighbours_A": {"Si": [2.04, 2.1, 2.23, 2.23, 2.3]}, "next_atom_beyond_those_A": 3.74, "Voronoi_volume_A3": 14.9, "from_the_nearest_Si_site_A": 0.05, "Bader_charge_e": -1.5}, "Si_atom_farthest_off_a_site": {"height_A": 0.43, "neighbours_A": {"B": [2.04], "Si": [2.44, 2.55, 2.55, 2.57, 2.57]}, "next_atom_beyond_those_A": 2.92, "Voronoi_volume_A3": 15.2, "from_the_nearest_Si_site_A": 1.99}, "B_to_that_A": 2.04, "host_atoms_well_off_their_sites": 1, "levels": {"r²SCAN": {"highest_filled": {"eV": -0.18, "share_near_the_defect": 0.01}, "lowest_empty": {"eV": 0.72, "share_near_the_defect": 0.45}}, "HSE06": {"highest_filled": {"eV": -0.17, "share_near_the_defect": 0.01}, "lowest_empty": {"eV": 1.08, "share_near_the_defect": 0.44}}}, "over_the_lowest_form_eV": {"r²SCAN": 0.0}}, {"form": "B", "B": {"height_A": 0.0, "neighbours_A": {"Si": [2.03, 2.03, 2.05, 2.05]}, "next_atom_beyond_those_A": 3.18, "Voronoi_volume_A3": 15.6, "from_the_nearest_Si_site_A": 1.75, "moment_muB": 0.13}, "levels": {"r²SCAN": {"highest_filled": {"eV": 0.14, "share_near_the_defect": 0.45}, "lowest_empty": {"eV": 0.49, "share_near_the_defect": 0.57}, "cell_moment_muB": 0.24}}, "over_the_lowest_form_eV": {"r²SCAN": 0.68}}, {"form": "C", "B": {"height_A": 0.94, "neighbours_A": {"Si": [2.21, 2.21, 2.21, 2.49, 2.5, 2.5]}, "next_atom_beyond_those_A": 3.1, "Voronoi_volume_A3": 15.2, "from_the_nearest_Si_site_A": 2.23, "Bader_charge_e": -0.51}, "levels": {"r²SCAN": {"highest_filled": {"eV": -0.18, "share_near_the_defect": 0.01}, "lowest_empty": {"eV": 0.54, "share_near_the_defect": 0.55}}}, "over_the_lowest_form_eV": {"r²SCAN": 0.75}}], "main_hops": [{"hop": 1, "between_forms": ["C", "B"], "atoms_that_move_A": [["B", 2.15]], "B_at_the_top": {"height_A": 0.0, "neighbours_A": {"Si": [2.03, 2.03, 2.04, 2.04]}, "next_atom_beyond_those_A": 2.76, "Voronoi_volume_A3": 14.5, "moment_muB": 0.27}, "levels": {"r²SCAN": {"highest_filled": {"eV": 0.1, "share_near_the_defect": 0.4}, "lowest_empty": {"eV": 0.53, "share_near_the_defect": 0.53}, "cell_moment_muB": 0.74}, "HSE06": {"highest_filled": {"eV": -0.07, "share_near_the_defect": 0.34}, "lowest_empty": {"eV": 0.42, "share_near_the_defect": 0.54}}}, "top_over_its_two_ends_eV": {"r²SCAN": [0.03, 0.09]}, "top_over_the_lowest_form_eV": {"r²SCAN": 0.78}}], "lowest_route_along_[1-10]": {"hops_in_a_repeat": 2, "repeat_A": {"[1-10]": 3.85, "[11-2]": 0.0}, "highest_hop": 1, "migration_barrier_eV": {"r²SCAN": 0.78, "HSE06": 1.04, "DD-PBE0": 1.0, "PBEsol": 1.04}}, "lowest_route_along_[11-2]": {"hops_in_a_repeat": 2, "repeat_A": {"[1-10]": 1.92, "[11-2]": 3.34}, "highest_hop": 1, "migration_barrier_eV": {"r²SCAN": 0.78, "HSE06": 1.04, "DD-PBE0": 1.0, "PBEsol": 1.04}}}], "result": {"in the perfect crystal": {"migration_barrier_eV": {"r²SCAN": 0.74, "HSE06": 0.76, "DD-PBE0": 0.82, "PBEsol": 1.13}}, "along [1-10]": {"migration_barrier_eV": {"r²SCAN": 0.78, "HSE06": 1.04, "DD-PBE0": 1.0, "PBEsol": 1.04}}, "along [11-2]": {"migration_barrier_eV": {"r²SCAN": 0.78, "HSE06": 1.04, "DD-PBE0": 1.0, "PBEsol": 1.04}}, "easiest_direction_less_the_perfect_crystal_eV": {"r²SCAN": 0.04, "HSE06": 0.28, "DD-PBE0": 0.18, "PBEsol": -0.09}, "agreement": "The methods disagree on the sign. In PBEsol the migration barrier is lower along the boundary. In HSE06 and DD-PBE0 the migration barrier is higher along the boundary. In r²SCAN the difference is within 0.05 eV of zero. They span 0.37 eV, or 132% of the largest. A charged cell gives no segregation energy, so this doesn't say whether the boundary carries more or less than the crystal. A barrier can be higher only because the defect is bound.", "log10_rates": {"about": "The common logarithm of (kT/h) exp(−E/kT), per second, with that migration barrier as E. The prefactor is assumed, and entropies and correlation are left out, so it may be off by a few powers of ten. It's for a defect that is already there.", "at_400_C": {"easiest direction": {"r²SCAN": 7.3, "HSE06": 5.4, "DD-PBE0": 5.7, "PBEsol": 5.4, "spread": 1.9}, "perfect crystal": {"r²SCAN": 7.6, "HSE06": 7.5, "DD-PBE0": 7.0, "PBEsol": 4.7, "spread": 2.9}}, "at_1000_C": {"easiest direction": {"r²SCAN": 10.3, "HSE06": 9.3, "DD-PBE0": 9.5, "PBEsol": 9.3, "spread": 1.0}, "perfect crystal": {"r²SCAN": 10.5, "HSE06": 10.4, "DD-PBE0": 10.2, "PBEsol": 9.0, "spread": 1.5}}}}, "structures": {"of": "B as an interstitial, or on a site beside an interstitial Si atom, at the boundary, relaxed in r²SCAN", "cell_A": [[11.549, 0.0, 0.0], [5.7745, 10.0017, 0.0], [0.0, 0.0, 31.4711]], "boundary_at_z_A": 15.74, "symbols": "Si Si Si Si Si Si Si Si Si Si Si Si Si Si Si Si Si Si Si Si Si Si Si Si Si Si Si Si Si Si Si Si Si Si Si Si Si Si Si Si Si Si Si Si Si Si Si Si Si Si Si Si Si Si Si Si Si Si Si Si Si Si Si Si Si Si Si Si Si Si Si Si Si Si Si Si Si Si Si Si Si Si Si Si Si Si Si Si Si Si Si Si Si Si Si Si Si Si Si Si Si Si Si Si Si Si Si Si Si Si Si Si Si Si Si Si Si Si Si Si Si Si Si Si Si Si Si Si Si Si Si Si Si Si Si Si Si Si Si Si Si Si Si Si Si Si Si Si Si Si Si Si Si Si Si Si Si Si Si Si Si Si Si Si Si Si Si Si Si Si Si Si Si Si Si Si Si Si Si Si B", "lowest_form_A": [[3.85, 1.11, 1.19], [1.92, 0.0, 1.98], [1.92, 0.0, 29.49], [3.85, 1.11, 30.28], [5.77, 4.44, 1.19], [3.85, 3.33, 1.98], [3.85, 3.33, 29.49], [5.77, 4.44, 30.28], [7.7, 7.78, 1.19], [5.77, 6.67, 1.98], [5.77, 6.67, 29.49], [7.7, 7.78, 30.28], [7.7, 1.11, 1.19], [5.77, 0.0, 1.98], [5.77, 0.0, 29.49], [7.7, 1.11, 30.28], [9.62, 4.44, 1.19], [7.7, 3.33, 1.98], [7.7, 3.33, 29.49], [9.62, 4.44, 30.28], [11.55, 7.78, 1.19], [9.62, 6.67, 1.98], [9.62, 6.67, 29.49], [11.55, 7.78, 30.28], [11.55, 1.11, 1.19], [9.62, 0.0, 1.98], [9.62, 0.0, 29.49], [11.55, 1.11, 30.28], [13.47, 4.44, 1.19], [11.55, 3.33, 1.98], [11.55, 3.33, 29.49], [13.47, 4.44, 30.28], [15.4, 7.78, 1.19], [13.47, 6.67, 1.98], [13.47, 6.67, 29.49], [15.4, 7.78, 30.28], [1.92, 0.0, 4.33], [1.92, 2.23, 5.11], [1.92, 2.23, 7.47], [3.85, 1.12, 8.25], [3.84, 1.11, 10.61], [1.92, 0.04, 11.45], [1.92, 0.2, 13.83], [1.92, 4.06, 15.31], [1.92, 2.14, 16.82], [1.92, -0.07, 17.69], [1.92, 0.0, 20.05], [3.85, 1.1, 20.85], [3.85, 1.11, 23.21], [1.92, 2.22, 24.0], [1.92, 2.22, 26.36], [1.92, -0.0, 27.14], [3.85, 3.34, 4.33], [3.85, 5.56, 5.12], [3.85, 5.56, 7.47], [5.77, 4.44, 8.28], [5.77, 4.44, 10.64], [3.82, 3.33, 11.4], [3.76, 3.21, 13.77], [3.87, 5.55, 14.53], [3.85, 5.54, 16.92], [3.84, 3.3, 17.69], [3.84, 3.32, 20.06], [5.77, 4.43, 20.84], [5.77, 4.44, 23.2], [3.85, 5.55, 24.0], [3.85, 5.55, 26.36], [3.85, 3.33, 27.14], [5.78, 6.67, 4.34], [5.77, 8.89, 5.12], [5.77, 8.9, 7.47], [7.7, 7.8, 8.27], [7.7, 7.82, 10.64], [5.78, 6.68, 11.39], [5.82, 6.7, 13.73], [5.8, 8.94, 14.55], [5.75, 8.87, 16.91], [5.78, 6.65, 17.72], [5.77, 6.66, 20.07], [7.7, 7.78, 20.84], [7.7, 7.78, 23.2], [5.77, 8.88, 24.0], [5.78, 8.89, 26.35], [5.78, 6.66, 27.14], [5.77, 0.0, 4.33], [5.78, 2.23, 5.12], [5.78, 2.23, 7.48], [7.7, 1.12, 8.26], [7.7, 1.11, 10.61], [5.77, 0.01, 11.4], [5.78, -0.01, 13.75], [5.77, 2.2, 14.57], [5.78, 2.2, 16.93], [5.78, -0.02, 17.73], [5.78, -0.01, 20.08], [7.7, 1.1, 20.86], [7.7, 1.11, 23.22], [5.77, 2.22, 24.0], [5.77, 2.22, 26.35], [5.77, -0.0, 27.14], [7.7, 3.34, 4.34], [7.7, 5.56, 5.14], [7.7, 5.56, 7.5], [9.63, 4.44, 8.28], [9.63, 4.44, 10.64], [7.7, 3.33, 11.4], [7.7, 3.33, 13.75], [7.7, 5.55, 14.55], [7.7, 5.54, 16.92], [7.7, 3.33, 17.72], [7.7, 3.32, 20.07], [9.63, 4.43, 20.84], [9.63, 4.44, 23.2], [7.7, 5.55, 23.98], [7.7, 5.55, 26.34], [7.7, 3.33, 27.14], [9.62, 6.67, 4.34], [9.62, 8.89, 5.12], [9.62, 8.9, 7.47], [11.55, 7.78, 8.26], [11.55, 7.79, 10.61], [9.62, 6.68, 11.39], [9.58, 6.7, 13.73], [9.6, 8.94, 14.55], [9.64, 8.87, 16.91], [9.62, 6.65, 17.72], [9.63, 6.66, 20.07], [11.55, 7.77, 20.86], [11.55, 7.77, 23.21], [9.62, 8.88, 24.0], [9.62, 8.89, 26.35], [9.62, 6.66, 27.14], [9.62, 0.0, 4.33], [9.62, 2.23, 5.12], [9.62, 2.23, 7.47], [11.55, 1.12, 8.25], [11.55, 1.11, 10.61], [9.62, 0.01, 11.4], [9.62, -0.01, 13.75], [9.63, 2.2, 14.57], [9.62, 2.2, 16.93], [9.62, -0.02, 17.73], [9.62, -0.01, 20.08], [11.55, 1.1, 20.85], [11.55, 1.11, 23.21], [9.62, 2.22, 24.0], [9.62, 2.22, 26.35], [9.62, -0.0, 27.14], [11.55, 3.34, 4.33], [11.55, 5.56, 5.12], [11.55, 5.56, 7.47], [13.47, 4.45, 8.25], [13.47, 4.46, 10.6], [11.58, 3.33, 11.4], [11.63, 3.21, 13.77], [11.53, 5.55, 14.53], [11.55, 5.54, 16.92], [11.56, 3.3, 17.69], [11.56, 3.32, 20.06], [13.47, 4.44, 20.86], [13.47, 4.44, 23.21], [11.55, 5.55, 24.0], [11.55, 5.55, 26.36], [11.55, 3.33, 27.14], [13.47, 6.67, 4.33], [13.47, 8.89, 5.11], [13.47, 8.9, 7.47], [15.4, 7.78, 8.26], [15.4, 7.79, 10.61], [13.47, 6.68, 11.39], [13.47, 6.69, 13.75], [13.47, 8.9, 14.56], [13.47, 8.88, 16.93], [13.47, 6.66, 17.71], [13.47, 6.66, 20.07], [15.4, 7.77, 20.86], [15.4, 7.77, 23.21], [13.47, 8.88, 24.0], [13.47, 8.89, 26.36], [13.47, 6.66, 27.14], [1.92, 2.19, 14.52]], "top_of_the_easiest_route_A": [[3.85, 1.11, 1.19], [1.92, 0.0, 1.98], [1.92, 0.0, 29.49], [3.85, 1.11, 30.28], [5.77, 4.44, 1.19], [3.85, 3.33, 1.98], [3.85, 3.33, 29.49], [5.77, 4.44, 30.28], [7.7, 7.78, 1.19], [5.77, 6.67, 1.98], [5.77, 6.67, 29.49], [7.7, 7.78, 30.28], [7.7, 1.11, 1.19], [5.77, 0.0, 1.98], [5.77, 0.0, 29.49], [7.7, 1.11, 30.28], [9.62, 4.44, 1.19], [7.7, 3.33, 1.98], [7.7, 3.33, 29.49], [9.62, 4.44, 30.28], [11.55, 7.78, 1.19], [9.62, 6.67, 1.98], [9.62, 6.67, 29.49], [11.55, 7.78, 30.28], [11.55, 1.11, 1.19], [9.62, 0.0, 1.98], [9.62, 0.0, 29.49], [11.55, 1.11, 30.28], [13.47, 4.44, 1.19], [11.55, 3.33, 1.98], [11.55, 3.33, 29.49], [13.47, 4.44, 30.28], [15.4, 7.78, 1.19], [13.47, 6.67, 1.98], [13.47, 6.67, 29.49], [15.4, 7.78, 30.28], [1.92, 0.0, 4.33], [1.92, 2.22, 5.12], [1.92, 2.22, 7.48], [3.84, 1.11, 8.28], [3.85, 1.12, 10.65], [1.94, 0.05, 11.52], [1.84, -0.12, 13.97], [1.99, 2.39, 14.54], [2.0, 2.39, 16.92], [1.85, -0.12, 17.5], [1.94, 0.05, 19.95], [3.85, 1.12, 20.82], [3.84, 1.11, 23.19], [1.92, 2.22, 23.99], [1.92, 2.22, 26.35], [1.93, -0.0, 27.14], [3.85, 3.33, 4.33], [3.85, 5.56, 5.12], [3.85, 5.55, 7.47], [5.78, 4.44, 8.25], [5.79, 4.45, 10.6], [3.86, 3.35, 11.39], [3.93, 3.37, 13.74], [3.84, 5.56, 14.55], [3.84, 5.56, 16.92], [3.93, 3.37, 17.73], [3.86, 3.35, 20.08], [5.79, 4.45, 20.87], [5.78, 4.44, 23.22], [3.85, 5.55, 24.0], [3.85, 5.56, 26.36], [3.85, 3.33, 27.14], [5.78, 6.67, 4.33], [5.78, 8.89, 5.12], [5.78, 8.89, 7.48], [7.7, 7.8, 8.3], [7.7, 7.82, 10.68], [5.77, 6.66, 11.39], [5.76, 6.61, 13.74], [5.65, 8.78, 14.56], [5.65, 8.78, 16.91], [5.76, 6.61, 17.74], [5.77, 6.66, 20.08], [7.7, 7.81, 20.79], [7.7, 7.8, 23.17], [5.78, 8.89, 23.99], [5.78, 8.89, 26.35], [5.78, 6.67, 27.14], [5.78, 0.0, 4.33], [5.77, 2.22, 5.12], [5.77, 2.22, 7.48], [7.7, 1.11, 8.25], [7.7, 1.11, 10.61], [5.78, -0.0, 11.39], [5.76, -0.01, 13.74], [5.79, 2.2, 14.55], [5.79, 2.2, 16.92], [5.76, -0.01, 17.73], [5.78, -0.0, 20.08], [7.7, 1.11, 20.86], [7.7, 1.11, 23.22], [5.77, 2.22, 23.99], [5.77, 2.22, 26.35], [5.78, -0.0, 27.14], [7.7, 3.34, 4.34], [7.7, 5.57, 5.13], [7.7, 5.57, 7.49], [9.62, 4.44, 8.26], [9.62, 4.45, 10.61], [7.7, 3.33, 11.4], [7.71, 3.31, 13.75], [7.69, 5.53, 14.55], [7.69, 5.53, 16.92], [7.71, 3.31, 17.72], [7.7, 3.32, 20.07], [9.62, 4.44, 20.86], [9.62, 4.44, 23.22], [7.7, 5.57, 23.98], [7.7, 5.56, 26.34], [7.7, 3.34, 27.13], [9.63, 6.67, 4.33], [9.62, 8.89, 5.12], [9.62, 8.89, 7.48], [11.55, 7.78, 8.26], [11.55, 7.78, 10.61], [9.62, 6.66, 11.4], [9.62, 6.62, 13.75], [9.67, 8.84, 14.56], [9.67, 8.83, 16.91], [9.63, 6.61, 17.72], [9.62, 6.66, 20.07], [11.55, 7.77, 20.86], [11.55, 7.78, 23.21], [9.62, 8.89, 23.99], [9.62, 8.89, 26.35], [9.63, 6.67, 27.14], [9.63, 0.0, 4.33], [9.63, 2.22, 5.12], [9.63, 2.22, 7.49], [11.56, 1.1, 8.28], [11.55, 1.1, 10.65], [9.62, -0.01, 11.4], [9.57, -0.04, 13.74], [9.61, 2.17, 14.55], [9.61, 2.17, 16.92], [9.57, -0.04, 17.73], [9.62, -0.01, 20.08], [11.55, 1.1, 20.82], [11.56, 1.1, 23.19], [9.63, 2.22, 23.99], [9.63, 2.22, 26.35], [9.63, -0.0, 27.14], [11.55, 3.33, 4.33], [11.55, 5.56, 5.12], [11.55, 5.56, 7.47], [13.47, 4.44, 8.26], [13.47, 4.45, 10.61], [11.54, 3.34, 11.39], [11.51, 3.3, 13.74], [11.55, 5.52, 14.55], [11.56, 5.51, 16.92], [11.52, 3.3, 17.73], [11.54, 3.33, 20.08], [13.47, 4.44, 20.86], [13.47, 4.44, 23.22], [11.55, 5.56, 24.0], [11.55, 5.56, 26.36], [11.55, 3.33, 27.14], [13.48, 6.67, 4.33], [13.47, 8.89, 5.12], [13.47, 8.89, 7.47], [15.4, 7.78, 8.26], [15.4, 7.77, 10.61], [13.47, 6.66, 11.4], [13.46, 6.64, 13.75], [13.43, 8.86, 14.55], [13.44, 8.86, 16.92], [13.46, 6.64, 17.72], [13.47, 6.66, 20.07], [15.4, 7.77, 20.86], [15.4, 7.78, 23.22], [13.47, 8.89, 24.0], [13.47, 8.89, 26.36], [13.48, 6.67, 27.14], [2.31, 0.76, 15.74]]}, "notes_on_the_results": {"doubts": ["For B as an interstitial, or on a site beside an interstitial Si atom, at the boundary: in DD-PBE0, the program doubts its electronic state at its highest point along [1-10].", "For B as an interstitial, or on a site beside an interstitial Si atom, at the boundary: the final single point at its highest point along [1-10] is magnetic, which lowers it by 0.07 eV in r²SCAN, and it wasn't relaxed in that state.", "For B as an interstitial, or on a site beside an interstitial Si atom, at the boundary: in DD-PBE0, the program doubts its electronic state at its highest point along [11-2].", "For B as an interstitial, or on a site beside an interstitial Si atom, at the boundary: the final single point at its highest point along [11-2] is magnetic, which lowers it by 0.07 eV in r²SCAN, and it wasn't relaxed in that state."]}, "run_times": ["search for forms and paths on the learned potential PET-MAD (181 atoms): 2,770 s on 16 vCPUs (Intel Xeon).", "r²SCAN relaxations of forms, paths and saddles in the DFT code, 37 runs (181 atoms): 13 to 141 s each on one H100.", "search for forms and paths on the learned potential PET-MAD, 17 runs (181 to 217 atoms): 2 to 6,831 s each on 8 vCPUs (AMD EPYC, Intel Xeon).", "r²SCAN single point, with a search for lower electronic states, in the DFT code, 10 runs (180 to 217 atoms): 214 to 1,178 s each on 8 vCPUs (AMD EPYC, AMD EPYC 9755, Intel Xeon).", "HSE06 stresses of the perfect crystal, for its lattice, in the DFT code (2 atoms): 7 s on 16 vCPUs (AMD EPYC).", "HSE06 single point, with a search for lower electronic states, in the DFT code, 6 runs (180 to 217 atoms): 22 to 39 s each on one H100.", "r²SCAN electronic permittivity of the perfect crystal (2 atoms): 3 s on 16 vCPUs (AMD EPYC).", "DD-PBE0 stresses of the perfect crystal, for its lattice, in the DFT code (2 atoms): 12 s on 16 vCPUs (AMD EPYC).", "DD-PBE0 single point, with a search for lower electronic states, in the DFT code, 5 runs (180 to 217 atoms): 21 to 41 s each on one H100.", "PBEsol stresses of the perfect crystal, for its lattice, in the DFT code (2 atoms): 3 s on 16 vCPUs (AMD EPYC).", "PBEsol single point, with a search for lower electronic states, in the DFT code, 6 runs (180 to 217 atoms): 182 to 713 s each on 8 vCPUs (AMD EPYC, AMD EPYC 9755, Intel Xeon).", "r²SCAN band edges of the perfect crystal (2 atoms): 3 s on 16 vCPUs (AMD EPYC).", "HSE06 band edges of the perfect crystal (2 atoms): 5 s on 16 vCPUs (AMD EPYC).", "DD-PBE0 band edges of the perfect crystal (2 atoms): 5 s on 16 vCPUs (AMD EPYC).", "PBEsol band edges of the perfect crystal (2 atoms): 3 s on 16 vCPUs (AMD EPYC).", "r²SCAN relaxations of forms, paths and saddles in the DFT code, 28 runs (217 atoms): 91 to 1,966 s each on 8 vCPUs (AMD EPYC, AMD EPYC 9755, Intel Xeon).", "DD-PBE0 single point, with a search for lower electronic states, in the DFT code (216 atoms): 28 s on one H200."]}